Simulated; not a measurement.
{"material": "Imm2 SrSi₆N₈(010) on Pbcm PbO(100)", "family": "junctions of semiconductors and insulators", "design": {"substrate": "PbO", "film": "SrSi6N8", "fit": 1}, "method": "One abrupt interface between two stoichiometric slabs in vacuum, at 0 K, with the film strained to the substrate. Indices are on the axes of each space group's standard setting. Each crystal was relaxed beforehand in r²SCAN+rVV10 in VASP. The learned potential PET-MAD ranked its faces and endings, and with D3 chose the arrangement, and but for magnetic metals and some other magnets set the film's thinning and inner displacements and each slab's far face, which DFT holds as they are. r²SCAN+rVV10 in our DFT code (PAW, 480 eV, dipole correction) relaxed up to 6 Å on each side of the interface, and the same atoms of each slab alone, for up to three pairs of endings. The values are those of the pair with the highest work of separation less the cost of its two cuts, which is the potential's less what the bare slabs gain in DFT. Band edges are those of the unstrained bulk crystals in HSE06, plus any spin–orbit shift from r²SCAN in VASP, lined up by the atoms' potentials in each slab's middle, and followed to the interface along any field there.", "check_against_measurements": {"summary": "The valence offsets were compared with published measurements on 103 pairs, whatever face was measured, and the conduction offsets on 40, many of them derived from measured gaps. They were 0.91 and 0.93 eV off (root mean square). Half of the valence offsets were within 0.38 eV, but 19 missed by over 1 eV, and the worst by 3.9 eV. Sorted afterwards, those with a face that is said to be made neutral by a partly filled plane, or with a warning of a field, did no better than predicting no change, and those with a gap of over 6 eV were about 1.2 eV off. The work and the dipole are unchecked. About a fifth of the library was added after this comparison: most of its magnets, ordered alloys and semimetals, every crystal of over 24 atoms, and those with Pr, Nd or a noble gas.", "properties": {"valence offset": {"bar": "missed, with a mean error in a change of 0.92 eV, against a bar of 0.35 and 1.76 for predicting no change", "least_change_taken_as_resolved": "0.95 eV"}, "conduction offset": {"bar": "missed, with a mean error in a change of 0.70 eV, against a bar of 0.35 and 1.42 for predicting no change", "least_change_taken_as_resolved": "0.95 eV"}}}, "known_limit": "Our DFT code often warns that a k-mesh, which is shifted off Γ, lacks the crystal's symmetry. For 107 bulk crystals with that warning, the HSE06 gaps were within 0.1 eV of VASP's. Its effect on the slabs is untested.", "warnings": ["Nothing tests how far the two crystals would react in time, or whether this interface could be grown. Other faces, endings or oxygen contents can give very different values."], "substrate": {"formula": "PbO", "space_group": "Pbcm", "lattice_lengths_A": [5.915, 5.502, 4.724], "face": "(100)", "cells_in_the_ending": 1, "outer_planes_before_relaxing": "Pb₂, O₂ at 0.6 Å, O₂ at 2.2 Å, Pb₂ at 2.7 Å", "on_the_relaxed_bare_face": "each element's outermost atom lies at a depth of 0.0 Å for Pb and 0.6 Å for O", "hse06_gap_eV": 2.9, "r2scan_rvv10_gap_without_spin_orbit_coupling_eV": 2.45, "spin_orbit_coupling_included": true, "bare_ionisation_energy_eV": 5.45, "bare_electron_affinity_eV": 2.55}, "film": {"formula": "SrSi6N8", "space_group": "Imm2", "lattice_lengths_A": [7.863, 9.268, 4.807], "face": "(010)", "cells_in_the_ending": 1, "outer_planes_before_relaxing": "N₃, Si₂ at 0.3 Å, Si at 0.7 Å, SrN₂ at 1.8 Å", "on_the_relaxed_bare_face": "each element's outermost atom lies at a depth of 0.0 Å for N, 0.5 Å for Si and 1.6 Å for Sr", "note": "The lattice lengths are the unstrained crystal's, and the bare levels the strained film's.", "hse06_gap_eV": 4.44, "r2scan_rvv10_gap_without_spin_orbit_coupling_eV": 3.67, "spin_orbit_coupling_included": true, "bare_ionisation_energy_eV": 6.92, "bare_electron_affinity_eV": 2.48}, "fit": "2 cells of SrSi₆N₈(010) on 3 of PbO(100), with [001] along [001], in 78.0 Å² and 216 atoms; the film is strained by +5.0% and −1.7% in the plane and −0.9% along its normal", "values": {"valence_offset_eV": -1.03, "conduction_offset_eV": 0.51, "work_of_separation_J_per_m2": 0.31, "shortest_distance_across_A": 3.11, "interface_dipole_eV": 0.44, "alignment": "straddling (type I), with the lower conduction edge in PbO and the higher valence edge in PbO"}, "standard_errors": {}, "definitions": {"valence_offset_eV": "The film's valence edge less the substrate's.", "conduction_offset_eV": "The film's conduction edge less the substrate's.", "work_of_separation_J_per_m2": "The energy to part the interface into two relaxed slabs, with the film still strained.", "shortest_distance_across_A": "The shortest distance between an atom of the substrate and one of the film.", "interface_dipole_eV": "How far joining raises the film's levels against the substrate's, from where a common vacuum level puts them."}, "search": ["the learned potential PET-MAD, with D3's dispersion, relaxed 32 placings, and has a work of separation of 0.34 J/m² for this one", "PbO ends, before relaxing and in one cell of its face, in Pb₂, O₂ at 0.6 Å, O₂ at 2.2 Å, Pb₂ at 2.7 Å", "SrSi₆N₈ ends, before relaxing and in one cell of its face, in N₃, Si₂ at 0.3 Å, Si at 0.7 Å, SrN₂ at 1.8 Å"], "other_endings": [], "bonding": "shortest distance across 3.11 Å (N–Pb, the film's atom first); contacts within 1.17 times their covalent radii and 0.7 Å of both atoms' shortest: none", "structure": {"cell_A": [[4.724, 0.0, 0.0], [0.0, 16.507, 0.0], [0.0, 0.0, 56.0]], "symbols": "Pb Pb O O O O Pb Pb Pb Pb O O O O Pb Pb Pb Pb O O O O Pb Pb Pb Pb O O O O Pb Pb Pb Pb O O O O Pb Pb Pb Pb O O O O Pb Pb Pb Pb O O O O Pb Pb Pb Pb O O O O Pb Pb Pb Pb O O O O Pb Pb Pb Pb O O O O Pb Pb Pb Pb O O O O Pb Pb Pb Pb O O O O Pb Pb N N N Si Si Si Sr N N Si Si Si N N N N N N Si Si Si Sr N N Si Si Si N N N N N N Si Si Si Sr N N Si Si Si N N N N N N Si Si Si Sr N N Si Si Si N N N N N N Si Si Si Sr N N Si Si Si N N N N N N Si Si Si Sr N N Si Si Si N N N N N N Si Si Si Sr N N Si Si Si N N N N N N Si Si Si Sr N N Si Si Si N N N", "substrate_atoms": 96, "positions_from_the_learned_potential_A": [[3.55, 2.79, 7.58], [1.19, 5.42, 7.58], [3.56, 4.98, 8.14], [1.19, 3.23, 8.14], [1.19, 0.49, 9.73], [3.56, 2.22, 9.74], [1.2, 2.67, 10.3], [3.56, 0.04, 10.3], [3.54, 2.81, 13.51], [1.18, 5.44, 13.51], [3.54, 5.0, 14.08], [1.18, 3.25, 14.08], [1.18, 0.5, 15.67], [3.54, 2.25, 15.67], [1.18, 2.69, 16.24], [3.54, 0.06, 16.24], [3.54, 2.81, 19.42], [1.18, 5.44, 19.42], [3.54, 5.0, 19.99], [1.18, 3.25, 19.99], [1.18, 0.5, 21.59], [3.54, 2.25, 21.59], [1.18, 2.69, 22.16], [3.54, 0.06, 22.16], [3.52, 2.68, 25.38], [1.16, 5.33, 25.34], [3.55, 4.87, 25.91], [1.18, 3.15, 25.9], [1.15, 0.42, 27.59], [3.53, 2.14, 27.53], [1.14, 2.62, 28.08], [3.53, 16.46, 28.15], [3.55, 8.29, 7.58], [1.19, 10.92, 7.58], [3.56, 10.48, 8.14], [1.19, 8.73, 8.14], [1.19, 5.99, 9.73], [3.56, 7.73, 9.74], [1.2, 8.17, 10.3], [3.56, 5.54, 10.3], [3.54, 8.31, 13.51], [1.18, 10.95, 13.51], [3.54, 10.5, 14.08], [1.18, 8.76, 14.08], [1.18, 6.01, 15.67], [3.54, 7.75, 15.67], [1.18, 8.2, 16.24], [3.54, 5.56, 16.24], [3.54, 8.31, 19.42], [1.18, 10.95, 19.42], [3.54, 10.5, 19.99], [1.18, 8.76, 19.99], [1.18, 6.01, 21.59], [3.54, 7.75, 21.59], [1.18, 8.2, 22.16], [3.54, 5.56, 22.16], [3.54, 8.21, 25.36], [1.18, 10.86, 25.37], [3.56, 10.39, 25.88], [1.2, 8.67, 25.93], [1.19, 5.92, 27.48], [3.58, 7.66, 27.5], [1.18, 8.09, 28.08], [3.53, 5.46, 28.07], [3.55, 13.79, 7.58], [1.19, 16.42, 7.58], [3.56, 15.98, 8.14], [1.19, 14.24, 8.14], [1.19, 11.49, 9.73], [3.56, 13.23, 9.74], [1.2, 13.67, 10.3], [3.56, 11.04, 10.3], [3.54, 13.81, 13.51], [1.18, 16.45, 13.51], [3.54, 16.0, 14.08], [1.18, 14.26, 14.08], [1.18, 11.51, 15.67], [3.54, 13.25, 15.67], [1.18, 13.7, 16.24], [3.54, 11.06, 16.24], [3.54, 13.81, 19.42], [1.18, 16.45, 19.42], [3.54, 16.0, 19.99], [1.18, 14.26, 19.99], [1.18, 11.51, 21.59], [3.54, 13.25, 21.59], [1.18, 13.7, 22.16], [3.54, 11.06, 22.16], [3.53, 13.7, 25.43], [1.16, 16.33, 25.44], [3.54, 15.88, 25.95], [1.18, 14.15, 26.02], [1.17, 11.38, 27.53], [3.55, 13.12, 27.57], [1.17, 13.53, 28.16], [3.55, 10.9, 28.1], [1.81, 13.02, 48.42], [1.81, 7.82, 48.42], [4.21, 14.55, 48.26], [3.35, 13.11, 47.9], [3.35, 7.74, 47.9], [1.18, 14.55, 47.93], [1.27, 10.43, 46.74], [3.95, 8.69, 46.68], [3.95, 12.16, 46.68], [1.24, 14.55, 45.49], [3.63, 7.96, 45.17], [3.63, 12.89, 45.17], [4.29, 14.55, 44.96], [1.94, 7.77, 44.83], [1.94, 13.08, 44.83], [4.31, 8.96, 43.93], [4.31, 11.89, 43.93], [1.95, 10.42, 43.84], [1.28, 8.79, 43.58], [1.28, 12.06, 43.58], [3.6, 10.42, 43.29], [3.52, 14.55, 42.09], [1.62, 12.72, 42.09], [1.62, 8.13, 42.09], [3.59, 10.42, 40.89], [1.27, 12.06, 40.59], [1.27, 8.78, 40.59], [1.94, 10.42, 40.34], [4.3, 11.89, 40.24], [4.31, 8.96, 40.24], [1.94, 13.08, 39.34], [1.94, 7.76, 39.34], [4.31, 14.55, 39.24], [3.63, 12.91, 38.99], [3.63, 7.94, 38.99], [1.23, 14.55, 38.69], [1.16, 10.43, 37.49], [3.98, 8.59, 37.49], [3.98, 12.26, 37.49], [1.23, 14.55, 36.29], [3.64, 7.93, 36.0], [3.64, 12.92, 36.01], [4.31, 14.55, 35.73], [1.95, 7.75, 35.63], [1.95, 13.09, 35.64], [4.3, 8.95, 34.74], [4.3, 11.89, 34.75], [1.92, 10.42, 34.61], [1.26, 8.76, 34.4], [1.26, 12.08, 34.41], [3.6, 10.42, 34.09], [3.6, 14.53, 32.91], [1.56, 12.81, 32.89], [1.57, 8.04, 32.88], [3.52, 10.42, 31.66], [0.96, 11.86, 31.68], [0.97, 8.98, 31.66], [1.82, 10.43, 31.29], [4.16, 11.93, 31.11], [4.15, 8.9, 31.14], [1.81, 4.77, 48.42], [1.81, 16.08, 48.42], [4.21, 6.3, 48.26], [3.35, 4.86, 47.9], [3.35, 15.99, 47.9], [1.18, 6.3, 47.93], [1.27, 2.18, 46.74], [3.95, 0.44, 46.68], [3.95, 3.91, 46.68], [1.24, 6.3, 45.49], [3.63, 16.21, 45.17], [3.63, 4.64, 45.17], [4.29, 6.3, 44.96], [1.94, 16.02, 44.83], [1.94, 4.83, 44.83], [4.31, 0.71, 43.93], [4.31, 3.64, 43.93], [1.95, 2.17, 43.84], [1.28, 0.54, 43.58], [1.28, 3.8, 43.58], [3.6, 2.17, 43.29], [3.52, 6.3, 42.09], [1.62, 4.46, 42.09], [1.62, 16.38, 42.09], [3.59, 2.17, 40.89], [1.27, 3.81, 40.59], [1.27, 0.53, 40.59], [1.94, 2.17, 40.34], [4.3, 3.64, 40.24], [4.31, 0.7, 40.24], [1.94, 4.83, 39.34], [1.94, 16.02, 39.34], [4.31, 6.3, 39.24], [3.63, 4.66, 38.99], [3.63, 16.19, 38.99], [1.23, 6.3, 38.69], [1.16, 2.17, 37.49], [3.98, 0.34, 37.49], [3.98, 4.0, 37.49], [1.23, 6.3, 36.29], [3.64, 16.18, 36.0], [3.64, 4.66, 36.01], [4.31, 6.3, 35.73], [1.95, 16.01, 35.64], [1.95, 4.83, 35.66], [4.31, 0.69, 34.75], [4.31, 3.64, 34.76], [1.94, 2.17, 34.62], [1.27, 0.51, 34.41], [1.28, 3.83, 34.42], [3.62, 2.17, 34.09], [3.62, 6.33, 32.88], [1.6, 4.57, 32.91], [1.59, 16.29, 32.89], [3.56, 2.2, 31.67], [1.0, 3.62, 31.71], [0.99, 0.76, 31.69], [1.86, 2.19, 31.31], [4.19, 3.71, 31.14], [4.2, 0.7, 31.1]], "relaxed_positions_A": [[3.55, 2.79, 7.58], [1.19, 5.42, 7.58], [3.56, 4.98, 8.14], [1.19, 3.23, 8.14], [1.19, 0.49, 9.73], [3.56, 2.22, 9.74], [1.2, 2.67, 10.3], [3.56, 0.04, 10.3], [3.54, 2.81, 13.51], [1.18, 5.44, 13.51], [3.54, 5.0, 14.08], [1.18, 3.25, 14.08], [1.18, 0.5, 15.67], [3.54, 2.25, 15.67], [1.18, 2.69, 16.24], [3.54, 0.06, 16.24], [3.54, 2.81, 19.42], [1.18, 5.44, 19.42], [3.54, 5.0, 19.99], [1.18, 3.25, 19.99], [1.18, 0.5, 21.59], [3.54, 2.25, 21.59], [1.18, 2.69, 22.16], [3.54, 0.06, 22.16], [3.51, 2.62, 25.34], [1.16, 5.26, 25.36], [3.52, 4.8, 25.96], [1.15, 3.07, 25.86], [1.12, 0.32, 27.57], [3.5, 2.04, 27.49], [1.12, 2.53, 28.03], [3.51, 16.37, 28.12], [3.55, 8.29, 7.58], [1.19, 10.92, 7.58], [3.56, 10.48, 8.14], [1.19, 8.73, 8.14], [1.19, 5.99, 9.73], [3.56, 7.73, 9.74], [1.2, 8.17, 10.3], [3.56, 5.54, 10.3], [3.54, 8.31, 13.51], [1.18, 10.95, 13.51], [3.54, 10.5, 14.08], [1.18, 8.76, 14.08], [1.18, 6.01, 15.67], [3.54, 7.75, 15.67], [1.18, 8.2, 16.24], [3.54, 5.56, 16.24], [3.54, 8.31, 19.42], [1.18, 10.95, 19.42], [3.54, 10.5, 19.99], [1.18, 8.76, 19.99], [1.18, 6.01, 21.59], [3.54, 7.75, 21.59], [1.18, 8.2, 22.16], [3.54, 5.56, 22.16], [3.55, 8.14, 25.4], [1.18, 10.77, 25.39], [3.56, 10.32, 25.89], [1.19, 8.59, 26.03], [1.17, 5.82, 27.54], [3.57, 7.59, 27.56], [1.2, 7.98, 28.14], [3.53, 5.37, 28.1], [3.55, 13.79, 7.58], [1.19, 16.42, 7.58], [3.56, 15.98, 8.14], [1.19, 14.24, 8.14], [1.19, 11.49, 9.73], [3.56, 13.23, 9.74], [1.2, 13.67, 10.3], [3.56, 11.04, 10.3], [3.54, 13.81, 13.51], [1.18, 16.45, 13.51], [3.54, 16.0, 14.08], [1.18, 14.26, 14.08], [1.18, 11.51, 15.67], [3.54, 13.25, 15.67], [1.18, 13.7, 16.24], [3.54, 11.06, 16.24], [3.54, 13.81, 19.42], [1.18, 16.45, 19.42], [3.54, 16.0, 19.99], [1.18, 14.26, 19.99], [1.18, 11.51, 21.59], [3.54, 13.25, 21.59], [1.18, 13.7, 22.16], [3.54, 11.06, 22.16], [3.53, 13.6, 25.46], [1.15, 16.22, 25.42], [3.53, 15.79, 25.94], [1.17, 14.05, 26.08], [1.17, 11.3, 27.55], [3.55, 13.05, 27.62], [1.18, 13.43, 28.2], [3.55, 10.81, 28.1], [1.82, 13.05, 48.31], [1.82, 7.86, 48.31], [4.21, 14.58, 48.16], [3.36, 13.14, 47.79], [3.36, 7.77, 47.79], [1.19, 14.58, 47.83], [1.27, 10.46, 46.63], [3.95, 8.72, 46.58], [3.96, 12.2, 46.57], [1.25, 14.58, 45.38], [3.63, 7.99, 45.06], [3.63, 12.92, 45.06], [4.3, 14.58, 44.85], [1.95, 7.8, 44.72], [1.95, 13.11, 44.72], [4.31, 8.99, 43.82], [4.31, 11.92, 43.82], [1.95, 10.46, 43.74], [1.28, 8.82, 43.47], [1.28, 12.09, 43.47], [3.6, 10.46, 43.18], [3.53, 14.59, 41.98], [1.63, 12.75, 41.98], [1.62, 8.16, 41.98], [3.6, 10.45, 40.78], [1.27, 12.09, 40.48], [1.27, 8.82, 40.48], [1.94, 10.46, 40.23], [4.31, 11.92, 40.14], [4.31, 8.99, 40.13], [1.94, 13.12, 39.23], [1.95, 7.8, 39.23], [4.31, 14.58, 39.13], [3.64, 12.94, 38.88], [3.64, 7.97, 38.88], [1.24, 14.58, 38.59], [1.16, 10.46, 37.38], [3.99, 8.62, 37.38], [3.99, 12.29, 37.39], [1.24, 14.58, 36.18], [3.64, 7.96, 35.88], [3.64, 12.95, 35.89], [4.31, 14.58, 35.64], [1.95, 7.79, 35.52], [1.94, 13.11, 35.54], [4.3, 8.98, 34.63], [4.3, 11.92, 34.65], [1.91, 10.45, 34.51], [1.26, 8.79, 34.27], [1.26, 12.12, 34.29], [3.58, 10.45, 33.98], [3.63, 14.52, 32.63], [1.55, 12.86, 32.78], [1.56, 8.07, 32.75], [3.5, 10.46, 31.61], [0.97, 11.93, 31.53], [0.98, 8.99, 31.48], [1.81, 10.47, 31.21], [4.12, 11.98, 31.07], [4.11, 8.94, 31.09], [1.82, 4.8, 48.31], [1.82, 16.11, 48.31], [4.21, 6.33, 48.16], [3.36, 4.89, 47.79], [3.36, 16.02, 47.79], [1.19, 6.33, 47.83], [1.27, 2.21, 46.63], [3.95, 0.47, 46.58], [3.96, 3.94, 46.57], [1.25, 6.33, 45.38], [3.63, 16.24, 45.06], [3.63, 4.67, 45.06], [4.3, 6.33, 44.85], [1.95, 16.05, 44.72], [1.95, 4.86, 44.72], [4.31, 0.74, 43.82], [4.31, 3.67, 43.82], [1.95, 2.2, 43.74], [1.28, 0.57, 43.47], [1.28, 3.84, 43.47], [3.6, 2.2, 43.18], [3.53, 6.33, 41.98], [1.63, 4.5, 41.98], [1.62, 16.42, 41.98], [3.6, 2.2, 40.78], [1.27, 3.84, 40.48], [1.27, 0.56, 40.48], [1.94, 2.2, 40.23], [4.31, 3.67, 40.14], [4.31, 0.73, 40.13], [1.94, 4.86, 39.23], [1.95, 16.05, 39.23], [4.31, 6.33, 39.13], [3.64, 4.69, 38.88], [3.64, 16.22, 38.88], [1.24, 6.33, 38.59], [1.16, 2.21, 37.38], [3.99, 0.37, 37.38], [3.99, 4.04, 37.39], [1.24, 6.33, 36.18], [3.65, 16.21, 35.89], [3.65, 4.69, 35.89], [4.31, 6.33, 35.64], [1.95, 16.05, 35.55], [1.95, 4.86, 35.56], [4.33, 0.73, 34.65], [4.33, 3.66, 34.66], [1.94, 2.2, 34.51], [1.29, 0.54, 34.3], [1.29, 3.87, 34.31], [3.62, 2.2, 33.98], [3.64, 6.4, 32.64], [1.63, 4.61, 32.81], [1.61, 16.31, 32.79], [3.6, 2.22, 31.59], [1.04, 3.67, 31.59], [1.04, 0.77, 31.57], [1.9, 2.21, 31.25], [4.22, 3.74, 31.07], [4.23, 0.72, 31.02]], "largest_force_eV_per_A": 0.073}, "run_times": ["structure search with the learned potential PET-MAD and D3 (216 atoms): 648 s on 16 vCPUs (Intel Xeon).", "r²SCAN+rVV10 potentials and edges of a bulk crystal in our DFT code, 2 runs (8 to 15 atoms): 3 to 15 s each on 16 vCPUs (AMD EPYC, Intel Xeon).", "HSE06 band edges of a bulk crystal in our DFT code, 2 runs (8 to 15 atoms): 5 to 12 s each on 16 vCPUs (AMD EPYC).", "r²SCAN+rVV10 relaxation of a slab in our DFT code, 3 runs (96 to 216 atoms): 155 to 1,697 s each on 16 vCPUs (AMD EPYC, Intel Xeon).", "r²SCAN+rVV10 single point of a slab in our DFT code, 3 runs (96 to 216 atoms): 81 to 873 s each on 16 vCPUs (Intel Xeon)."]}